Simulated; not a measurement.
{"property": "energy of slip along a plane", "host": "RhSi", "host_structure": "B20", "slip": "slip by [0 1 0] on (0 0 1)", "series": ["The slip by [0 1 0] on (0 0 1) in B20 crystals", "Slip in B20 RhSi"], "definition": "It's the generalised stacking-fault energy: the excess over the perfect crystal, for each unit of area, as the crystal above a plane slips on that below. Its highest value is the unstable fault energy, and isn't a dislocation's Peierls barrier. On the straight path the atoms and the cell relax only along the normal. No atom relaxes along the vector, and the plane keeps its smallest cell, so a lower route may exist. This slip was chosen for its wide gap and short vector, and needn't be one that the crystal uses. Where the plane has unlike gaps between its layers of atoms, the curve is for one of them, which the structure shows.", "method": "r²SCAN, with plane waves and PAW, in a leaning periodic cell of 40 atoms with no vacuum, and one slip plane in its 23 Å. The learned potential PET-MAD mapped 187 shifts, up to 1.6 Å to either side of the straight path, in each of 2 gaps between atomic planes, and chose the gap. It found no route over 4% lower, and r²SCAN's top fell by under 2% when it was shaken and freed sideways. The plane waves faded out smoothly about a cutoff of 450 eV, with Gaussian smearing of 0.2 eV, and energies are taken to zero width. It was relaxed on 7×7×1 k-points, and its energy is on 12×12×2. The DFT code's search for lower electronic states ran on each final structure, on the coarser mesh, and included magnetic ones. PBEsol, RPBE and LDA repeated the highest points as single points on r²SCAN's structures, at 360, 360 and 360 eV. The structures were scaled by 0.998 for PBEsol, 1.012 for RPBE and 0.992 for LDA, which brings the pure host to that functional's own volume. There is no spin–orbit coupling, and no vibration or temperature. Neighbours are listed out to 3.03 Å, or to 1.22 times the nearest one's distance if that is more.", "known_errors": "The energy of slip hasn't been checked against measurements. Cells half as long again moved six curves' tops by 0.3% on average. A search on a wider grid, with about four times the points, found no lower unbroken path for any of 20 curves drawn at random.", "geometry_r2SCAN": {"vector_in_the_printed_cells_ang": [0.0, -4.683, 0.0], "its_length_ang": 4.683, "gap_between_the_atomic_planes_ang": 1.429}, "straight_path": {"highest_energy_mJ_per_m2": {"r2SCAN": 1113, "PBEsol": 1156, "RPBE": 965, "LDA": 1159}, "agreement": "The methods agree on the sign. They span 194, or 18% of their mean size.", "its_share_of_the_vector": 0.28, "steepest_slope_r2SCAN_GPa": 14.65, "curve_r2SCAN": {"share_of_the_vector": [0.062, 0.125, 0.188, 0.25, 0.28, 0.312, 0.375, 0.438, 0.5, 0.562, 0.625, 0.688, 0.75, 0.812, 0.875, 0.938], "energy_mJ_per_m2": [208, 621, 952, 1098, 1113, 1093, 963, 737, 466, 286, 346, 631, 855, 828, 560, 192], "restoring_stress_GPa": [12.51, 13.72, 7.71, 2.22, -0.05, -2.34, -6.16, -8.67, -8.58, -2.54, 6.7, 10.47, 3.73, -5.34, -12.06, -11.34], "expansion_along_the_normal_ang": [0.07, 0.21, 0.31, 0.37, 0.38, 0.38, 0.35, 0.28, 0.21, 0.12, 0.07, 0.09, 0.14, 0.14, 0.09, 0.03], "shortest_distance_across_the_plane_ang": ["Si–Rh 2.41", "Si–Rh 2.39", "Si–Rh 2.40", "Si–Rh 2.41", "Si–Rh 2.40", "Rh–Si 2.40", "Si–Rh 2.39", "Rh–Si 2.39", "Si–Rh 2.40", "Si–Rh 2.45", "Rh–Si 2.50", "Rh–Si 2.48", "Rh–Si 2.47", "Si–Rh 2.45", "Si–Rh 2.44", "Si–Rh 2.45"]}, "at_the_highest_point_r2SCAN": {"on_the_coarser_mesh_mJ_per_m2": 1116, "nearest_inequivalent_atoms": [{"element": "Si", "height_ang": -3.26, "neighbours_ang": "3 Rh at 2.482, 1 Rh at 2.488, 1 Rh at 2.503, 2 Rh at 2.529, 1 Si at 2.868, 2 Si at 2.902, 3 Si at 2.909", "bader_charge_e": 0.84}, {"element": "Rh", "height_ang": -3.26, "neighbours_ang": "1 Si at 2.464, 1 Si at 2.474, 1 Si at 2.480, 2 Si at 2.520, 1 Si at 2.527, 1 Si at 2.541, 1 Rh at 2.870, 1 Rh at 2.879, 4 Rh at 2.887", "bader_charge_e": -0.81}, {"element": "Rh", "height_ang": -1.84, "neighbours_ang": "1 Si at 2.458, 1 Si at 2.476, 1 Si at 2.481, 1 Si at 2.503, 2 Si at 2.526, 1 Rh at 2.876, 4 Rh at 2.886, 1 Rh at 2.933", "bader_charge_e": -0.68}, {"element": "Si", "height_ang": -1.77, "neighbours_ang": "1 Rh at 2.458, 1 Rh at 2.481, 1 Rh at 2.506, 1 Rh at 2.528, 1 Rh at 2.541, 1 Rh at 2.551, 1 Si at 2.869, 2 Si at 2.885, 2 Si at 2.908, 1 Si at 2.917", "bader_charge_e": 0.72}, {"element": "Si", "height_ang": -0.96, "neighbours_ang": "1 Rh at 2.404, 1 Rh at 2.464, 2 Rh at 2.478, 2 Rh at 2.526, 2 Si at 2.869, 2 Si at 2.885", "bader_charge_e": 0.75}, {"element": "Rh", "height_ang": -0.95, "neighbours_ang": "1 Si at 2.404, 1 Si at 2.458, 2 Si at 2.481, 1 Si at 2.506, 1 Si at 2.528, 1 Rh at 2.870, 2 Rh at 2.885, 1 Rh at 2.933", "bader_charge_e": -0.86}], "cell_ang": [[4.683, 0.0, 0.0], [0.0, 4.683, 0.0], [0.0, -1.311, 23.795]], "atoms_ang": ["Rh 3.056 0.715 0.666", "Si 3.943 3.081 0.690", "Si 0.740 0.740 1.552", "Rh 1.627 3.056 1.578", "Rh 3.968 3.968 3.006", "Si 3.081 1.602 3.034", "Si 1.602 3.943 3.888", "Rh 0.715 1.627 3.918", "Rh 3.056 0.715 5.345", "Si 3.943 3.081 5.376", "Si 0.740 0.740 6.243", "Rh 1.627 3.056 6.245", "Rh 3.968 3.968 7.668", "Si 3.081 1.602 7.737", "Si 1.602 3.943 8.544", "Rh 0.715 1.627 8.560", "Rh 3.056 4.086 10.453", "Si 3.943 1.770 10.469", "Si 0.740 -0.571 11.276", "Rh 1.627 1.745 11.345", "Rh 3.968 2.657 12.768", "Si 3.081 0.290 12.770", "Si 1.602 2.632 13.637", "Rh 0.715 0.316 13.668", "Rh 3.056 -0.597 15.095", "Si 3.943 1.770 15.125", "Si 0.740 -0.571 15.979", "Rh 1.627 1.745 16.007", "Rh 3.968 2.657 17.436", "Si 3.081 0.290 17.462", "Si 1.602 2.632 18.323", "Rh 0.715 0.316 18.348", "Rh 3.056 -0.597 19.778", "Si 3.943 1.770 19.803", "Si 0.740 -0.571 20.665", "Rh 1.627 1.745 20.690", "Rh 3.968 2.657 22.119", "Si 3.081 0.290 22.144", "Si 1.602 2.632 23.006", "Rh 0.715 0.316 23.030"]}}, "perfect_crystal_r2SCAN": {"space_group": "P2_13 (198)", "unstrained_cell_to_which_the_indices_refer": {"a_ang": 4.683, "b_ang": 4.683, "c_ang": 4.683, "alpha": 90.0, "beta": 90.0, "gamma": 90.0}, "bulk_modulus_at_fixed_shape_and_sites_GPa": 249, "atoms": [{"element": "Rh", "neighbours_ang": "3 Si at 2.480, 1 Si at 2.519, 3 Si at 2.528, 6 Rh at 2.891", "bader_charge_e": -0.81}, {"element": "Si", "neighbours_ang": "3 Rh at 2.480, 1 Rh at 2.519, 3 Rh at 2.528, 6 Si at 2.901", "bader_charge_e": 0.81}]}, "run_times": ["r²SCAN relaxation of the perfect crystal, in the DFT code (8 atoms): 57 s on 8 vCPUs (AMD EPYC).", "a search of paths of slip on the learned potential PET-MAD (24 atoms): 97 s on 16 vCPUs (AMD EPYC).", "r²SCAN single points of the perfect crystal, in the DFT code (40 atoms): 149 s on 8 vCPUs (AMD EPYC).", "r²SCAN relaxations and single points along a slip, in the DFT code, 17 runs (40 atoms): 146 to 247 s each on 16 vCPUs (AMD EPYC).", "PBEsol search for the perfect crystal's volume, in the DFT code (8 atoms): 14 s on 8 vCPUs (AMD EPYC).", "PBEsol single points on r²SCAN's structures, in the DFT code (40 atoms): 71 s on 16 vCPUs (AMD EPYC).", "RPBE search for the perfect crystal's volume, in the DFT code (8 atoms): 19 s on 8 vCPUs (AMD EPYC).", "RPBE single points on r²SCAN's structures, in the DFT code (40 atoms): 73 s on 16 vCPUs (AMD EPYC).", "LDA search for the perfect crystal's volume, in the DFT code (8 atoms): 15 s on 8 vCPUs (AMD EPYC).", "LDA single points on r²SCAN's structures, in the DFT code (40 atoms): 72 s on 16 vCPUs (AMD EPYC)."]}